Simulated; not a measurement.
{"formula": "LaY7O12", "space_group": "I2_12_12_1", "property": "phonon spectrum", "method": {"name": "harmonic phonons by finite displacements in r²SCAN", "program": "The DFT code for the forces and phonopy 4.13 for the interpolation, with our own scripts for the force constants and sums", "known_error": "In our tests of r²SCAN on insulators without moments, the highest optical frequency at Γ, without any longitudinal shift, was typically 1.3% from the measured one (91 crystals) and the entropy at 298 K 1.2% (62), with nine in ten within about 6 and 4%, but one soft polar mode was 30% too low."}, "notes": ["The force constants are from frozen waves at 5 distinct wavevectors, on a superlattice that is at least 18 Å across.", "The LO–TO splitting is from Born charges and ε∞ found by perturbation theory with r²SCAN.", "The optical frequencies at Γ are without the shift of the longitudinal modes.", "The sums over the modes are given whether or not the crystal survives to each temperature, and leave out anharmonicity and thermal expansion.", "An instability between the calculated wavevectors could be missed, as could a weak one to a uniform strain.", "The Debye temperature is that of a Debye spectrum with the same mean frequency, and can lie far from the usual one, which rests on the sound waves.", "The dispersion's lines are in the reciprocal axes of the conventional cell, and run from Γ up to the wave that doubles the primitive cell. A point with * is interpolated, which is least sure for the lowest branches, and can make a real mode imaginary. At ζ = 0 the longitudinal modes have their shift for that direction. Only the lowest and the highest modes are listed, and … stands for the rest.", "Wavevectors q are in the reciprocal axes of the conventional cell.", "The remaining notes are on the crystal's structure and ground state.", "The gap in r²SCAN is typically 20 to 30% too narrow, by our tests."], "values": {"has_imaginary_modes": false, "highest_frequency_cm-1": 612, "optical_frequencies_at_gamma_cm-1": [92, 106, 112, 117, 117, 119, 120, 120, 127, 128, 130, 131, 139, 149, 150, 150, 156, 160, 163, 164, 168, 175, 176, 177, 178, 178, 188, 188, 190, 194, 216, 217, 220, 221, 226, 227, 229, 230, 234, 234, 235, 241, 274, 276, 281, 282, 285, 288, 294, 296, 299, 301, 302, 302, 306, 308, 314, 314, 314, 315, 316, 318, 318, 328, 331, 335, 337, 337, 339, 340, 340, 342, 349, 350, 351, 357, 361, 366, 366, 369, 374, 380, 381, 384, 390, 398, 398, 401, 409, 419, 420, 422, 427, 432, 435, 441, 441, 447, 455, 460, 470, 471, 504, 516, 517, 526, 547, 548, 549, 550, 555, 562, 574, 577, 581, 583, 585], "highest_longitudinal_frequency_at_gamma_cm-1": 612, "frequencies_at_zone_boundary_cm-1": {"q = (1/2, 0, 1/2)": [64, 68, 79, 80, 88, 104, 105, 112, 121, 121, 123, 125, 129, 134, 135, 138, 140, 142, 148, 152, 152, 155, 159, 161, 166, 167, 170, 174, 180, 183, 184, 194, 206, 207, 215, 217, 220, 221, 240, 241, 246, 247, 252, 257, 257, 260, 264, 269, 279, 279, 286, 286, 288, 290, 293, 297, 300, 302, 304, 308, 311, 311, 315, 316, 319, 324, 326, 327, 337, 338, 342, 342, 348, 348, 354, 356, 360, 360, 365, 367, 369, 371, 378, 379, 382, 387, 389, 390, 396, 396, 401, 402, 423, 423, 431, 435, 437, 440, 450, 452, 457, 457, 462, 469, 512, 514, 522, 526, 539, 542, 547, 549, 556, 563, 568, 572, 583, 584, 600, 602], "q = (1/2, 1/2, 0)": [65, 67, 76, 83, 95, 101, 107, 114, 116, 118, 119, 123, 128, 133, 135, 137, 144, 149, 150, 152, 156, 158, 159, 160, 164, 167, 173, 173, 176, 183, 186, 188, 204, 208, 212, 214, 220, 226, 239, 241, 243, 248, 256, 258, 260, 261, 263, 265, 274, 275, 286, 287, 289, 292, 293, 295, 298, 299, 308, 311, 311, 311, 315, 318, 320, 325, 333, 334, 338, 338, 339, 343, 345, 347, 351, 354, 356, 361, 364, 366, 372, 376, 380, 380, 383, 383, 387, 392, 393, 393, 399, 402, 421, 426, 433, 436, 438, 440, 444, 448, 458, 461, 465, 466, 513, 515, 523, 527, 535, 539, 554, 556, 556, 559, 563, 572, 588, 588, 596, 597], "q = (0, 1/2, 1/2)": [66, 66, 76, 83, 95, 97, 111, 116, 118, 119, 120, 126, 128, 129, 135, 136, 141, 146, 149, 152, 153, 157, 157, 161, 163, 164, 170, 173, 183, 184, 191, 191, 200, 208, 214, 214, 217, 225, 238, 239, 244, 247, 256, 258, 258, 260, 265, 269, 276, 282, 287, 287, 291, 292, 294, 295, 298, 299, 302, 304, 310, 310, 315, 320, 323, 325, 329, 331, 338, 339, 340, 342, 346, 346, 351, 355, 355, 356, 366, 369, 369, 370, 375, 380, 382, 387, 388, 390, 399, 401, 402, 406, 420, 426, 431, 434, 438, 440, 446, 448, 457, 458, 465, 469, 511, 517, 522, 528, 534, 538, 551, 552, 560, 564, 564, 567, 586, 589, 595, 598], "q = (0, 0, 1)": [81, 88, 89, 95, 97, 108, 109, 110, 110, 112, 112, 116, 117, 118, 120, 132, 133, 134, 135, 141, 160, 167, 169, 172, 173, 174, 181, 183, 188, 188, 189, 191, 197, 200, 218, 223, 226, 226, 228, 230, 240, 245, 251, 254, 260, 260, 262, 267, 272, 272, 276, 279, 283, 285, 288, 292, 294, 300, 302, 305, 311, 313, 316, 318, 318, 324, 327, 328, 330, 332, 342, 344, 347, 349, 353, 357, 360, 361, 362, 365, 372, 373, 376, 376, 382, 384, 392, 397, 405, 409, 410, 412, 416, 421, 428, 432, 442, 444, 451, 452, 454, 457, 465, 469, 502, 508, 512, 538, 543, 543, 548, 553, 555, 555, 574, 578, 579, 594, 602, 604]}, "dispersion_cm-1": {"(ζ, 0, 0)": {"ζ = 0": [0, 0, 0, 92, 106, 112, 117, 117, 119, 120, 120, 127, 128, 130, 131, 139, 149, 150, "…", 577, 581, 582, 585, 612], "ζ = 1/2*": [55, 55, 88, 96, 98, 101, 106, 109, 117, 119, 122, 124, 128, 130, 132, "…", 572, 582, 591, 594, 607], "ζ = 1": [81, 88, 89, 95, 97, 108, 109, 110, 110, 112, 113, 116, 117, 118, 120, 132, "…", 578, 579, 594, 602, 604]}, "(0, ζ, 0)": {"ζ = 0": [0, 0, 0, 92, 106, 113, 117, 117, 119, 120, 120, 127, 128, 130, 131, 140, 149, 150, 150, "…", 576, 581, 583, 585, 602], "ζ = 1/2*": [53, 56, 92, 95, 102, 108, 110, 110, 113, 114, 116, 118, 128, 129, 129, "…", 578, 581, 592, 595, 598], "ζ = 1": [81, 88, 89, 95, 97, 108, 109, 110, 110, 112, 113, 116, 117, 118, 120, 132, "…", 578, 579, 594, 602, 604]}, "(0, 0, ζ)": {"ζ = 0": [0, 0, 0, 92, 106, 112, 117, 117, 119, 120, 120, 127, 128, 130, 131, 139, 149, "…", 577, 581, 583, 585, 612], "ζ = 1/2*": [54, 54, 93, 96, 101, 103, 108, 110, 115, 115, 118, 119, 121, 128, 134, "…", 579, 579, 586, 597, 607], "ζ = 1": [81, 88, 89, 95, 97, 108, 109, 110, 110, 112, 113, 116, 117, 118, 120, 132, "…", 578, 579, 594, 602, 604]}}, "density_of_states": {"bin_width_cm-1": 40, "percent_of_modes": [0, 2, 6, 11, 8, 6, 8, 12, 11, 10, 6, 6, 2, 6, 5, 1]}, "mean_frequency_cm-1": 311, "mean_frequency_by_element_cm-1": {"La": 152, "Y": 196, "O": 391}, "debye_temperature_of_the_mean_frequency_K": 596, "widest_gap_cm-1": 31, "branch_groups": [{"branches": 104, "range_cm-1": [0, 471], "kinetic_energy_percent": {"O": 55, "Y": 40}}, {"branches": 16, "range_cm-1": [502, 612], "kinetic_energy_percent": {"O": 95}}], "zero_point_energy_meV_per_atom": 57.8, "vibrational_free_energy_meV_per_atom": {"50 K": 58, "100 K": 56, "200 K": 47, "298 K": 30, "600 K": -61, "1000 K": -238}, "vibrational_entropy_J_per_K_mol_atoms": {"50 K": 1.0, "100 K": 4.5, "200 K": 13.1, "298 K": 20.5, "600 K": 36.1, "1000 K": 48.4}, "isochoric_heat_capacity_J_per_K_mol_atoms": {"50 K": 2.5, "100 K": 8.2, "200 K": 16.6, "298 K": 20.3, "600 K": 23.6, "1000 K": 24.5}, "isochoric_specific_heat_at_298_K_J_per_g_K": 0.427, "mean_on_site_force_constant_N_per_m": {"La": 243, "Y": 240, "O": 156}, "rms_displacement_along_one_axis_at_298_K_Å": {"La": 0.066, "Y": 0.064, "O": 0.077}, "rms_displacement_along_one_axis_at_0_K_Å": {"La": 0.031, "Y": 0.034, "O": 0.055}, "rms_displacement_by_axis_at_298_K_Å": {"La": {"a": 0.066, "b": 0.067, "c": 0.065}, "Y": {"a": 0.064, "b": 0.064, "c": 0.064}, "O": {"a": 0.077, "b": 0.077, "c": 0.077}}}, "structure": {"cell": {"a": 10.697, "b": 10.707, "c": 10.721}, "sites": [["La", "4c", 0, 0.25, 0.2214], ["Y", "4a", 0.2852, 0, 0.25], ["Y", "4a", 0.7786, 0, 0.25], ["Y", "4b", 0.25, 0.214, 0], ["Y", "4b", 0.25, 0.7178, 0], ["Y", "4c", 0, 0.25, 0.7172], ["Y", "8d", 0.0025, 0.4989, 0.9955], ["O", "8d", 0.0977, 0.141, 0.869], ["O", "8d", 0.104, 0.3658, 0.3765], ["O", "8d", 0.1289, 0.4001, 0.6432], ["O", "8d", 0.1335, 0.0897, 0.134], ["O", "8d", 0.1394, 0.1305, 0.5988], ["O", "8d", 0.146, 0.3711, 0.0971]], "relaxed_in": "r²SCAN", "starting_structure": "a guess, made by putting other elements into another crystal's structure, and relaxing or resizing it with learned potentials"}, "ground_state": {"method": "r²SCAN", "program": "dft", "energy_above_hull_meV_per_atom": 13, "magnetic_order": "none"}, "notes_on_the_results": {"notes": ["The zone's boundary is listed only where a wave doubles the cell. The softest mode there has 50% of its kinetic energy on Y, 36% on La and 14% on O."]}, "run_times": {"this_property": ["r²SCAN single point (40 atoms, 32 k-points): 69 s on 4 vCPUs (AMD EPYC).", "r²SCAN single point, 276 runs: from 24 s (40 atoms, 32 k-points) to 78 s (80 atoms, 16 k-points) on 16 vCPUs (AMD EPYC), summing to 3.9 h.", "r²SCAN DFPT permittivity and Born charges with their ground state (40 atoms, 3×3×3 k-mesh, further k-points of its own for the field's response): 60 s on 16 vCPUs (AMD EPYC).", "phonopy, phonon spectrum and thermal properties from given force constants (40 atoms): 9 s on 4 vCPUs (AMD EPYC).", "phonopy, phonon density of states from given force constants (40 atoms): 4 s on 4 vCPUs (AMD EPYC).", "phonopy, phonon dispersion from given force constants (40 atoms): 2 s on 4 vCPUs (AMD EPYC).", "Together these used 62 vCPU-hours."]}}